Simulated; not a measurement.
{"property": "local vibrational modes of a defect", "host": "β-Ga₂O₃", "formula": "Ga2O3", "defect": "Li on a site of Ga paired with N on a site of O", "symbol": "Li_Ga–N_O", "charge": "+2", "space_group_of_the_host": "C2/m", "series": ["Local modes of N on a site of O paired with another defect, in β-Ga₂O₃", "Local modes of Li_Ga–N_O in β-Ga₂O₃, by charge", "Local modes of Li_Ga–N_O(+2) across hosts"], "method": "Every value is calculated by DFT, and not measured, in the plane-wave PAW program VASP 6.6.1, and is in the meta-GGA r²SCAN unless it's under another method's name. The cell has 170 sites, on the lattice of r²SCAN in our DFT code, with one mean-value k-point, a cutoff of 500 eV and the PAW files Ga_d_GW, Li_sv_GW, N_GW_new and O_GW_new. Its charge has a uniform background, and its forces no correction for that. Each run began with a rough one in PBEsol, from neutral atoms, whose mismatch in charge can set off a BRMIX warning there. The form and spin that it starts from were the lowest at this charge in HSE06, in a search of many sites, shapes and spins in our DFT code, on an earlier build, in which this charge is stable for some Fermi levels. That leaves out states whose carrier spreads into the host's bands. Such a search misses a lower form in about 4% of cases. r²SCAN relaxed that start, and moved each light atom (N#2 and Li#1) by ±0.02 Å along three axes. The other force constants began as the perfect supercell's in r²SCAN, with guessed springs for new bonds. Those that a local mode needs were then calculated, by further moves along it, until at least 95% of it lay along calculated moves. That analysis is by our own code. To compare methods, r²SCAN, the screened hybrid HSE06 and the GGAs PBEsol and RPBE were each set to relax the defect in a cell of 80 sites with one k-point, and to move it there along the highest of those modes, up to three (only the highest of a degenerate set), allowing for a small change in their shape. All keep that one lattice. Each method's own would change its values. There is no dispersion term, spin–orbit coupling, temperature or zero-point expansion of the lattice.", "lab_check": "For modes of heavier atoms, r²SCAN passed a check against 45 measured lines in semiconductors, with none in an oxide. It found no mode for one. Its harmonic values of the rest were 2.0% off on average and 9% at worst, and its changes between defects in one host were 8% off, with the right sign in 269 of the 270 that were over 3%. HSE06 was about 2% off, and PBEsol and RPBE 3 to 4% too low. Over both H and heavier atoms, 45 isotope shifts were 4.6% off. Most of the measured lines were read in abstracts, reviews and tables, and no mode in a gap of the host's bands was among them.", "known_error": "Most defects' modes in such crystals differ by under 3% between this cell and a smaller one. But among those for which the smaller was given up, as here, they differed by up to 15%, and no cell larger than this one was tried. Harder PAW files at 950 eV changed 115 defects' modes by 0.5% on average and 7% at most. Moving every atom changed three defects' by at most 0.2%. A mode near a band's edge can count as local in one cell and not in another, and one can be missed if it's weakly localised, above all in a gap, or if it lies mostly on a displaced neighbour. Under 1,000 cm⁻¹ HSE06's values, which come from its forces, are now and then rough. ", "definitions": "A local mode here lies outside the perfect crystal's phonon bands (over 1% above their top, or in a gap and 2.5% clear of them), and has at least 30% of its kinetic energy on the light atoms and their neighbours. The defect's other atoms may have modes of their own, which are given apart, and only where they were calculated and lie over 2% above the bands. The point group is that of the atoms within about 3 Å of the defect, to 0.05 Å. Modes that it makes degenerate are given as one, at their mean, since the cell's shape and its k-points can split them, and can lower the point group too. Wavenumbers are harmonic unless they're called anharmonic, and are for each element's commonest isotope. Whether a mode shows in infrared absorption or Raman scattering isn't calculated. A light atom's force constants and own wavenumbers are with every other atom held, along its three principal axes, and aren't lines of a spectrum. Its quartiles are those of the wavenumbers among which its kinetic energy along that axis is shared once all atoms move. Inside the host's bands these are rough, since they rest mostly on the perfect crystal's force constants, and are no sharp lines. A small v is a vacancy.", "notes": ["In the run with a net spin of 3 μB the energy stopped changing before the density was self-consistent, so that energy is rough.", "A smaller cell, of 80 sites, was tried first and given up. A light atom's bond came out 1.2% off the search's."], "structure_in_r²SCAN": {"shape": "One Li lies between the sites, with 4 O at 1.74 to 2.11 Å, 1 N at 2.11 Å and 1 Ga at 2.42 Å. One N lies between the sites, with 2 O at 1.34 to 1.35 Å, 1 Ga at 2.07 Å and 1 Li at 2.11 Å. A 3-fold site of O is empty, 2.13 Å from the Li and 1.59 Å from the N. A 4-fold site of Ga is empty, 1.40 Å from the Li and 1.02 Å from the N. The two empty sites are 1.84 Å apart. Those two atoms are 2.11 Å apart. Of the host's other atoms, these have drawn apart: Ga–O from 1.94 to 2.77 Å.", "point_group": "C1", "atoms_Å": {"Li#1": "0.000 0.000 0.000", "N#2": "1.549 -1.240 -0.730", "O#3": "2.273 -0.663 -1.698", "O#4": "1.697 -0.672 0.489", "O#5": "0.042 1.244 -1.212", "O#6": "-1.962 -0.366 -0.244", "Ga#7": "1.349 -3.304 -0.747", "O#8": "-0.631 1.127 1.675", "Ga#9": "-1.775 -0.359 1.605"}, "largest_force_left_eV/Å": 0.007}, "electrons_in_r²SCAN": {"net_spin_μB": 1, "moments_in_the_atoms'_spheres_μB": {"N#2": 0.45, "O#3": 0.15, "O#4": 0.16}, "least_gap_within_one_spin_at_the_k_point_eV": 2.35, "energies_of_other_net_spins_above_it_unrelaxed_with_80_sites_and_one_k_point_eV": {"3 μB": 3.66}}, "top_of_the_host's_phonon_bands_in_r²SCAN": "809 cm⁻¹, from the force constants of a perfect cell of 170 sites. Those lack the long-range field of the longest longitudinal optical waves, which may lie higher, or in a gap. Without that field a gap among the optical bands can also close, and a mode in it then isn't listed.", "local_modes": [{"r²SCAN_wavenumber_cm⁻¹": 1119, "degeneracy": 1, "lies": "38% above the host's phonon bands", "shares_of_its_kinetic_energy": {"N#2": 0.59, "O#3": 0.24, "O#4": 0.17}, "moves_for_a_longest_of_1": {"N#2": "-0.56 -0.83 -0.04", "O#3": "0.37 0.35 -0.30", "O#4": "0.14 0.31 0.37"}, "changes_of_bonds_with_those_moves": {"N#2–O#3": 1.2, "N#2–O#4": 0.92, "N#2–Ga#7": -0.9, "Li#1–O#4": 0.11}, "isotopes_in_r²SCAN": [{"change": "¹⁵N in place of ¹⁴N at N#2", "wavenumber_cm⁻¹": 1097, "shift_cm⁻¹": -22.0}], "by_method_with_80_sites_and_one_k_point_cm⁻¹": {"r²SCAN": 1115, "HSE06": 1187, "PBEsol": 1104, "RPBE": 1084}, "methods'_range_as_%_of_their_mean": 9.3}, {"r²SCAN_wavenumber_cm⁻¹": 971, "degeneracy": 1, "lies": "20% above the host's phonon bands", "motion": "N#2 moves to and fro between O#3 and O#4, lengthening one distance as it shortens the other: an asymmetric stretch.", "shares_of_its_kinetic_energy": {"N#2": 0.63, "O#4": 0.18, "O#3": 0.12}, "moves_for_a_longest_of_1": {"Li#1": "-0.16 0.12 -0.12", "N#2": "0.23 -0.09 -0.97", "O#3": "-0.19 -0.16 0.31", "O#4": "0.11 0.21 0.43"}, "changes_of_bonds_with_those_moves": {"N#2–O#3": -1.18, "N#2–O#4": 1.38, "Li#1–N#2": 0.7, "Li#1–O#5": -0.21, "Li#1–O#4": 0.35, "Li#1–O#6": -0.16}, "isotopes_in_r²SCAN": [{"change": "¹⁵N in place of ¹⁴N at N#2", "wavenumber_cm⁻¹": 950, "shift_cm⁻¹": -20.5}], "by_method_with_80_sites_and_one_k_point_cm⁻¹": {"r²SCAN": 968, "HSE06": 1064, "PBEsol": 990, "RPBE": 943}, "methods'_range_as_%_of_their_mean": 12.3}, {"r²SCAN_wavenumber_cm⁻¹": 826, "degeneracy": 1, "lies": "2% above the host's phonon bands, but so near them that the longest longitudinal optical waves, which the cell lacks, may reach it", "shares_of_its_kinetic_energy": {"O#5": 0.69, "Li#1": 0.11}, "moves_for_a_longest_of_1": {"Li#1": "-0.04 -0.44 0.42", "N#2": "0.03 0.00 -0.05", "O#5": "0.71 0.70 0.01", "O#6": "-0.03 -0.04 0.12", "O#8": "0.05 0.05 0.01"}, "changes_of_bonds_with_those_moves": {"Li#1–O#5": 1.12, "Li#1–O#4": -0.26, "Li#1–Ga#9": -0.4}, "isotopes_in_r²SCAN": [{"change": "⁶Li in place of ⁷Li at Li#1", "wavenumber_cm⁻¹": 838, "shift_cm⁻¹": 11.4}, {"change": "¹⁸O in place of ¹⁶O at O#5", "no_value": "It then mixes with other modes, or no longer counts as local."}], "by_method_with_80_sites_and_one_k_point_cm⁻¹": {"r²SCAN": 835, "HSE06": 830, "PBEsol": 804, "RPBE": 802}, "methods'_range_as_%_of_their_mean": 4.0}], "light_atoms_in_r²SCAN": [{"atom": "N#2", "neighbours_Å": {"O#3": 1.34, "O#4": 1.353, "Ga#7": 2.074, "Li#1": 2.115}, "principal_axes": [{"axis": "0.56 0.83 -0.02", "force_constant_eV/Å²": 41.8, "own_wavenumber_cm⁻¹": 901, "quartiles_cm⁻¹": [430, 1120, 1120]}, {"axis": "0.19 -0.15 -0.97", "force_constant_eV/Å²": 33.5, "own_wavenumber_cm⁻¹": 807, "quartiles_cm⁻¹": [310, 970, 970]}, {"axis": "0.81 -0.54 0.25", "force_constant_eV/Å²": 7.22, "own_wavenumber_cm⁻¹": 375, "quartiles_cm⁻¹": [330, 380, 410]}]}, {"atom": "Li#1", "neighbours_Å": {"O#5": 1.737, "O#4": 1.89, "O#6": 2.011, "N#2": 2.115, "O#8": 2.115, "Ga#9": 2.42}, "principal_axes": [{"axis": "0.28 -0.68 0.67", "force_constant_eV/Å²": 11.2, "own_wavenumber_cm⁻¹": 659, "quartiles_cm⁻¹": [540, 710, 740]}, {"axis": "0.94 0.07 -0.32", "force_constant_eV/Å²": 7.88, "own_wavenumber_cm⁻¹": 553, "quartiles_cm⁻¹": [510, 590, 600]}, {"axis": "-0.17 -0.73 -0.67", "force_constant_eV/Å²": 2.06, "own_wavenumber_cm⁻¹": 283, "quartiles_cm⁻¹": [220, 280, 320]}]}], "bonds_by_method_with_80_sites_and_one_k_point_Å": {"mean from N#2 to O#3 and O#4": {"r²SCAN": 1.348, "HSE06": 1.331, "PBEsol": 1.343, "RPBE": 1.355}, "Li#1–O#5": {"r²SCAN": 1.745, "HSE06": 1.736, "PBEsol": 1.752, "RPBE": 1.761}}, "host_crystal": {"primitive_cell_Å": ["0.0000 3.0398 0.0000", "-1.3888 0.0000 5.6410", "6.1283 -1.5199 0.0022"], "supercell_matrices": {"170 sites": [[-2, -2, -1], [-4, 1, 0], [1, -1, -2]], "80 sites": [[-1, 1, -1], [2, 0, -1], [-3, -1, -1]]}}, "run_times": ["r²SCAN relaxation, force constants and local modes, in VASP, in the small cell (80 atoms): 7,079 s on 16 vCPUs (AMD EPYC).", "r²SCAN relaxation, force constants and local modes, in VASP, in the main cell (170 atoms): 33,373 s on 32 vCPUs (AMD EPYC).", "r²SCAN relaxation and displacements, in VASP, in the small cell (80 atoms): 3,290 s on 16 vCPUs (Intel Xeon).", "HSE06 relaxation and displacements, in VASP, in the small cell (80 atoms): 9,660 s on 32 vCPUs (AMD EPYC).", "PBEsol relaxation and displacements, in VASP, in the small cell (80 atoms): 1,864 s on 16 vCPUs (AMD EPYC).", "RPBE relaxation and displacements, in VASP, in the small cell (80 atoms): 1,731 s on 16 vCPUs (Intel Xeon).", "r²SCAN single point at another spin, in VASP, in the small cell (80 atoms): 364 s on 16 vCPUs (AMD EPYC)."]}